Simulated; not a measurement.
{"formula": "TaW2Mo5", "space_group": "I4/mmm", "property": "plasma frequency and Fermi velocity", "method": {"name": "r²SCAN", "program": "The DFT code and BoltzTraP2 26.3.1", "known_error": "In our tests on 28 metals, its plasma frequencies missed the measured ones by 13% in the median and were mostly too high, most of all in the magnets Fe and FeSn, at 1.7 and 2.6 times the measured."}, "notes": ["BoltzTraP2 interpolated the bands from 405 irreducible k-points. The sums over the Fermi surface are at 300 K, without spin–orbit coupling. The plasma frequency is Drude's, unscreened. All electrons are taken to have one mean free path λ, which isn't calculated. Correlations that make electrons heavier are left out."], "values": {"plasma_frequency_eV": 7.48, "rms_fermi_velocity_1e5_m_per_s": 8.83, "resistivity_times_mean_free_path_1e-16_ohm_m2": 8.11}, "structure": {"cell": {"a": 6.345, "c": 6.341}, "sites": [["Ta", "2a", 0, 0, 0], ["W", "4c", 0, 0.5, 0], ["Mo", "2b", 0, 0, 0.5], ["Mo", "8f", 0.25, 0.25, 0.25]], "relaxed_in": "r²SCAN", "starting_structure": "a guess, made by putting other elements into another crystal's structure, and relaxing or resizing it with learned potentials"}, "ground_state": {"method": "r²SCAN", "program": "dft", "energy_above_hull_meV_per_atom": 6, "magnetic_order": "none"}, "notes_on_the_results": {"notes": ["On their own k-mesh, these sums have 0.44 states per eV and atom at the Fermi level.", "The resistivity times λ is 8.10 × 10⁻¹⁶ Ω m² in the ab plane and 8.12 along c, with a harmonic mean of 8.11."]}, "run_times": {"this_property": ["r²SCAN single point with band energies, 2 runs (8 atoms, 7×7×7 k-mesh): 12 s (bands at 66 k-points) and 17 s (bands at 163 k-points) on 4 vCPUs (AMD EPYC).", "r²SCAN single point with band energies, 3 runs (8 atoms, 7×7×7 k-mesh): from 8 s to 13 s (both of those: bands at 320 k-points) on 16 vCPUs (AMD EPYC), summing to 30 s.", "BoltzTraP2, band interpolation and Boltzmann transport, 3 runs (8 atoms, 12 bands): from 16 s (66 irreducible k-points) to 20 s (405 irreducible k-points) on 4 vCPUs (AMD EPYC), summing to 55 s.", "Together these used 14 vCPU-minutes."]}}